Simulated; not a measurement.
{"material": "I-42d CuInTe₂(001) on P4/nmm Bi₂OS₂(001)", "family": "junctions of semiconductors and insulators", "design": {"substrate": "Bi2OS2", "film": "CuInTe2", "fit": 1}, "method": "One abrupt interface between two stoichiometric slabs in vacuum, at 0 K, with the film strained to the substrate. Indices are on the axes of each space group's standard setting. Each crystal was relaxed beforehand in r²SCAN+rVV10 in VASP. The learned potential PET-MAD ranked its faces and endings, and with D3 chose the arrangement, and but for magnetic metals and some other magnets set the film's thinning and inner displacements and each slab's far face, which DFT holds as they are. r²SCAN+rVV10 in our DFT code (PAW, 480 eV, dipole correction) relaxed up to 6 Å on each side of the interface, and the same atoms of each slab alone, for up to three pairs of endings. The values are those of the pair with the highest work of separation less the cost of its two cuts, which is the potential's less what the bare slabs gain in DFT. Band edges are those of the unstrained bulk crystals in HSE06, plus any spin–orbit shift, lined up by the atoms' potentials in each slab's middle, and followed to the interface along any field there. The spin–orbit shifts of Bi₂OS₂ are HSE06's own, on that build. They're how far the whole zone's edges move, against the mean potential, when the coupling is turned on. The spin–orbit shifts of CuInTe₂ are from r²SCAN in VASP.", "check_against_measurements": {"summary": "The valence offsets were compared with published measurements on 103 pairs, whatever face was measured, and the conduction offsets on 40, many of them derived from measured gaps. They were 0.91 and 0.93 eV off (root mean square). Half of the valence offsets were within 0.38 eV, but 19 missed by over 1 eV, and the worst by 3.9 eV. Sorted afterwards, those with a face that is said to be made neutral by a partly filled plane, or with a warning of a field, did no better than predicting no change, and those with a gap of over 6 eV were about 1.2 eV off. The work and the dipole are unchecked. About a fifth of the library was added after this comparison: most of its magnets, ordered alloys and semimetals, every crystal of over 24 atoms, and those with Pr, Nd or a noble gas.", "properties": {"valence offset": {"bar": "missed, with a mean error in a change of 0.92 eV, against a bar of 0.35 and 1.76 for predicting no change", "least_change_taken_as_resolved": "0.95 eV"}, "conduction offset": {"bar": "missed, with a mean error in a change of 0.70 eV, against a bar of 0.35 and 1.42 for predicting no change", "least_change_taken_as_resolved": "0.95 eV"}}}, "known_limit": "Our DFT code often warns that a k-mesh, which is shifted off Γ, lacks the crystal's symmetry. For 107 bulk crystals with that warning, the HSE06 gaps were within 0.1 eV of VASP's. Its effect on the slabs is untested.", "warnings": ["Nothing tests how far the two crystals would react in time, or whether this interface could be grown. Other faces, endings or oxygen contents can give very different values."], "caution": "Some of these results are doubtful; see the notes after them.", "substrate": {"formula": "Bi2OS2", "space_group": "P4/nmm", "lattice_lengths_A": [3.951, 3.951, 13.92], "face": "(001)", "cells_in_the_ending": 1, "outer_planes_before_relaxing": "S, Bi at 0.4 Å, S at 2.9 Å", "on_the_relaxed_bare_face": "each element's outermost atom lies at a depth of 0.0 Å for S, 0.3 Å for Bi and 5.4 Å for O", "hse06_gap_eV": 0.66, "r2scan_rvv10_gap_without_spin_orbit_coupling_eV": 1.16, "spin_orbit_coupling_included": true, "bare_ionisation_energy_eV": 5.42, "bare_electron_affinity_eV": 4.76}, "film": {"formula": "CuInTe2", "space_group": "I-42d", "lattice_lengths_A": [6.209, 6.209, 12.407], "face": "(001)", "cells_in_the_ending": 1, "outer_planes_before_relaxing": "Te, CuIn at 1.6 Å (the cut goes through a plane of Te₂, and leaves it partly filled, with Te)", "on_the_relaxed_bare_face": "each element's outermost atom lies at a depth of 0.0 Å for Te, 2.0 Å for Cu and 2.1 Å for In", "note": "The lattice lengths are the unstrained crystal's, and the bare levels the strained film's.", "hse06_gap_eV": 0.83, "r2scan_rvv10_gap_without_spin_orbit_coupling_eV": 0.46, "spin_orbit_coupling_included": true, "bare_ionisation_energy_eV": null, "bare_electron_affinity_eV": null}, "fit": "2 cells of CuInTe₂(001) on 5 of Bi₂OS₂(001), with [110] along [120], in 78.0 Å² and 164 atoms; the film is strained by +0.6% and +0.6% in the plane and −0.8% along its normal", "values": {"valence_offset_eV": null, "conduction_offset_eV": null, "work_of_separation_J_per_m2": null, "shortest_distance_across_A": 3.39, "interface_dipole_eV": null, "alignment": null}, "standard_errors": {}, "definitions": {"valence_offset_eV": "The film's valence edge less the substrate's.", "conduction_offset_eV": "The film's conduction edge less the substrate's.", "work_of_separation_J_per_m2": "The energy to part the interface into two relaxed slabs, with the film still strained.", "shortest_distance_across_A": "The shortest distance between an atom of the substrate and one of the film.", "interface_dipole_eV": "How far joining raises the film's levels against the substrate's, from where a common vacuum level puts them."}, "search": ["Bi₂OS₂ ends, before relaxing and in one cell of its face, in S, Bi at 0.4 Å, S at 2.9 Å", "CuInTe₂ ends, before relaxing and in one cell of its face, in Te, CuIn at 1.6 Å (the cut goes through a plane of Te₂, and leaves it partly filled, with Te)"], "other_endings": [], "bonding": "shortest distance across 3.39 Å (Te–S, the film's atom first); contacts within 1.17 times their covalent radii and 0.7 Å of both atoms' shortest: none", "structure": {"cell_A": [[3.951, 7.902, 0.0], [-7.902, 3.951, 0.0], [0.0, 0.0, 67.2]], "symbols": "S Bi S Bi O O Bi S Bi S S Bi S Bi O O Bi S Bi S S Bi S Bi O O Bi S Bi S S Bi S Bi O O Bi S Bi S S Bi S Bi O O Bi S Bi S S Bi S Bi O O Bi S Bi S S Bi S Bi O O Bi S Bi S S Bi S Bi O O Bi S Bi S S Bi S Bi O O Bi S Bi S S Bi S Bi O O Bi S Bi S Te Cu In Te Te Cu In Te Te Cu In Te Te Cu In Te Te Cu In Te Te Cu In Te Te Cu In Te Te Cu In Te Te Cu In Te Te Cu In Te Te Cu In Te Te Cu In Te Te Cu In Te Te Cu In Te Te Cu In Te Te Cu In Te", "substrate_atoms": 100, "positions_from_the_learned_potential_A": [[-3.95, 5.93, 7.01], [-1.98, 3.95, 7.35], [-1.97, 3.95, 9.84], [-3.95, 5.93, 11.17], [-3.95, 3.95, 12.42], [-1.98, 5.93, 12.42], [-1.98, 3.95, 13.68], [-3.95, 5.93, 15.03], [-3.95, 5.93, 17.54], [-1.98, 3.95, 17.9], [-3.95, 5.93, 20.87], [-1.98, 3.95, 21.24], [-1.98, 3.95, 23.74], [-3.95, 5.93, 25.09], [-3.95, 3.95, 26.35], [-1.98, 5.93, 26.35], [-1.98, 3.95, 27.6], [-3.94, 5.92, 28.91], [-3.95, 5.94, 31.4], [-1.94, 3.94, 31.67], [-3.95, 9.88, 7.01], [-1.98, 7.9, 7.35], [-1.97, 7.9, 9.84], [-3.95, 9.88, 11.17], [-3.95, 7.9, 12.42], [-1.98, 9.88, 12.42], [-1.98, 7.9, 13.68], [-3.95, 9.88, 15.03], [-3.95, 9.88, 17.54], [-1.98, 7.9, 17.9], [-3.95, 9.88, 20.87], [-1.98, 7.9, 21.24], [-1.98, 7.9, 23.74], [-3.95, 9.88, 25.09], [-3.95, 7.9, 26.35], [-1.98, 9.88, 26.35], [-1.98, 7.9, 27.6], [-3.94, 9.89, 28.92], [-3.96, 9.9, 31.41], [-1.92, 7.87, 31.72], [0.0, 1.98, 7.01], [-5.93, 3.95, 7.35], [-5.93, 3.95, 9.84], [0.0, 1.98, 11.17], [0.0, 0.0, 12.42], [-5.93, 5.93, 12.42], [-5.93, 3.95, 13.68], [0.0, 1.98, 15.03], [0.0, 1.98, 17.54], [-5.93, 3.95, 17.9], [0.0, 1.98, 20.87], [-5.93, 3.95, 21.24], [-5.93, 3.95, 23.74], [0.0, 1.98, 25.09], [0.0, 0.0, 26.35], [-5.93, 5.93, 26.35], [-5.93, 3.95, 27.6], [-0.01, 1.96, 28.91], [-0.02, 1.99, 31.41], [-5.9, 3.93, 31.78], [0.0, 5.93, 7.01], [1.97, 3.95, 7.35], [1.98, 3.95, 9.84], [-0.0, 5.93, 11.17], [0.0, 3.95, 12.42], [1.98, 5.93, 12.42], [1.98, 3.95, 13.68], [-0.0, 5.93, 15.03], [-0.0, 5.93, 17.54], [1.98, 3.95, 17.9], [-0.0, 5.93, 20.87], [1.98, 3.95, 21.24], [1.98, 3.95, 23.74], [-0.0, 5.93, 25.09], [0.0, 3.95, 26.35], [1.98, 5.93, 26.35], [1.98, 3.95, 27.6], [-0.01, 5.94, 28.9], [-0.02, 5.94, 31.38], [-5.9, 7.86, 31.54], [-3.95, 1.98, 7.01], [1.97, 7.9, 7.35], [1.98, 7.9, 9.84], [-3.95, 1.98, 11.17], [0.0, 7.9, 12.42], [-1.98, 1.98, 12.42], [1.98, 7.9, 13.68], [-3.95, 1.98, 15.03], [-3.95, 1.98, 17.54], [1.98, 7.9, 17.9], [-3.95, 1.98, 20.87], [1.98, 7.9, 21.24], [1.98, 7.9, 23.74], [-3.95, 1.98, 25.09], [0.0, 7.9, 26.35], [-1.98, 1.98, 26.35], [1.98, 7.9, 27.6], [-3.95, 1.98, 28.92], [-3.98, 2.0, 31.42], [2.01, 7.85, 31.7], [-6.44, 3.68, 60.19], [0.85, 5.27, 58.16], [0.13, 0.62, 58.08], [2.47, 6.64, 56.73], [-1.54, 9.02, 56.78], [-3.46, 9.81, 55.22], [0.49, 7.89, 55.17], [-4.24, 7.92, 53.66], [-6.62, 3.84, 53.66], [-0.49, 0.95, 52.12], [1.49, 4.9, 52.12], [-1.41, 8.65, 50.58], [2.41, 7.07, 50.58], [0.5, 7.86, 49.04], [-3.45, 9.83, 49.04], [-6.22, 3.97, 47.5], [-4.64, 7.79, 47.5], [1.49, 4.9, 45.96], [-0.49, 0.95, 45.96], [2.54, 6.67, 44.42], [-1.54, 9.05, 44.43], [-3.45, 9.83, 42.88], [0.5, 7.86, 42.89], [-4.24, 7.92, 41.35], [-6.62, 3.84, 41.35], [-0.46, 0.96, 39.8], [1.47, 4.92, 39.85], [-1.26, 8.65, 38.25], [2.49, 7.02, 38.28], [0.89, 8.46, 36.85], [-3.7, 9.15, 36.97], [-4.67, 7.94, 34.81], [-0.51, 5.66, 60.19], [-5.07, 3.29, 58.16], [-1.84, 6.54, 58.08], [-3.45, 4.66, 56.73], [0.43, 3.09, 56.78], [-1.48, 3.89, 55.22], [-5.44, 5.92, 55.17], [-2.27, 1.99, 53.66], [-0.69, 5.82, 53.66], [-2.46, 6.87, 52.12], [-4.44, 2.92, 52.12], [0.56, 2.72, 50.58], [-3.52, 5.1, 50.58], [-5.43, 5.88, 49.04], [-1.48, 3.91, 49.04], [-0.29, 5.94, 47.5], [-2.66, 1.87, 47.5], [-4.44, 2.92, 45.96], [-2.46, 6.87, 45.96], [-3.39, 4.7, 44.42], [0.44, 3.12, 44.43], [-1.48, 3.91, 42.88], [-5.43, 5.88, 42.89], [-2.27, 1.99, 41.35], [-0.69, 5.82, 41.35], [-2.44, 6.88, 39.77], [-4.45, 2.97, 39.83], [0.62, 2.74, 38.28], [-3.49, 5.1, 38.2], [-5.13, 6.59, 36.84], [-1.8, 3.24, 36.91], [-2.19, 1.65, 34.81]], "relaxed_positions_A": [[-3.95, 5.93, 7.01], [-1.98, 3.95, 7.35], [-1.97, 3.95, 9.84], [-3.95, 5.93, 11.17], [-3.95, 3.95, 12.42], [-1.98, 5.93, 12.42], [-1.98, 3.95, 13.68], [-3.95, 5.93, 15.03], [-3.95, 5.93, 17.54], [-1.98, 3.95, 17.9], [-3.95, 5.93, 20.87], [-1.98, 3.95, 21.24], [-1.98, 3.95, 23.74], [-3.95, 5.93, 25.09], [-3.95, 3.95, 26.35], [-1.98, 5.93, 26.35], [-1.98, 3.95, 27.6], [-3.94, 5.92, 28.94], [-3.93, 5.92, 31.42], [-1.96, 3.96, 31.73], [-3.95, 9.88, 7.01], [-1.98, 7.9, 7.35], [-1.97, 7.9, 9.84], [-3.95, 9.88, 11.17], [-3.95, 7.9, 12.42], [-1.98, 9.88, 12.42], [-1.98, 7.9, 13.68], [-3.95, 9.88, 15.03], [-3.95, 9.88, 17.54], [-1.98, 7.9, 17.9], [-3.95, 9.88, 20.87], [-1.98, 7.9, 21.24], [-1.98, 7.9, 23.74], [-3.95, 9.88, 25.09], [-3.95, 7.9, 26.35], [-1.98, 9.88, 26.35], [-1.98, 7.9, 27.6], [-3.94, 9.89, 28.95], [-3.93, 9.88, 31.43], [-1.95, 7.89, 31.74], [0.0, 1.98, 7.01], [-5.93, 3.95, 7.35], [-5.93, 3.95, 9.84], [0.0, 1.98, 11.17], [0.0, 0.0, 12.42], [-5.93, 5.93, 12.42], [-5.93, 3.95, 13.68], [0.0, 1.98, 15.03], [0.0, 1.98, 17.54], [-5.93, 3.95, 17.9], [0.0, 1.98, 20.87], [-5.93, 3.95, 21.24], [-5.93, 3.95, 23.74], [0.0, 1.98, 25.09], [0.0, 0.0, 26.35], [-5.93, 5.93, 26.35], [-5.93, 3.95, 27.6], [0.0, 1.96, 28.94], [0.0, 1.97, 31.42], [-5.92, 3.94, 31.83], [0.0, 5.93, 7.01], [1.97, 3.95, 7.35], [1.98, 3.95, 9.84], [0.0, 5.93, 11.17], [0.0, 3.95, 12.42], [1.98, 5.93, 12.42], [1.98, 3.95, 13.68], [0.0, 5.93, 15.03], [0.0, 5.93, 17.54], [1.98, 3.95, 17.9], [0.0, 5.93, 20.87], [1.98, 3.95, 21.24], [1.98, 3.95, 23.74], [0.0, 5.93, 25.09], [0.0, 3.95, 26.35], [1.98, 5.93, 26.35], [1.98, 3.95, 27.6], [-0.0, 5.93, 28.92], [-0.0, 5.93, 31.4], [-5.93, 7.88, 31.63], [-3.95, 1.98, 7.01], [1.97, 7.9, 7.35], [1.98, 7.9, 9.84], [-3.95, 1.98, 11.17], [0.0, 7.9, 12.42], [-1.98, 1.98, 12.42], [1.98, 7.9, 13.68], [-3.95, 1.98, 15.03], [-3.95, 1.98, 17.54], [1.98, 7.9, 17.9], [-3.95, 1.98, 20.87], [1.98, 7.9, 21.24], [1.98, 7.9, 23.74], [-3.95, 1.98, 25.09], [0.0, 7.9, 26.35], [-1.98, 1.98, 26.35], [1.98, 7.9, 27.6], [-3.95, 1.98, 28.94], [-3.95, 1.99, 31.43], [1.98, 7.88, 31.73], [-6.43, 3.68, 60.19], [0.86, 5.27, 58.16], [0.14, 0.62, 58.08], [2.48, 6.64, 56.73], [-1.54, 9.02, 56.78], [-3.45, 9.82, 55.22], [0.5, 7.89, 55.17], [-4.23, 7.92, 53.66], [-6.61, 3.84, 53.66], [-0.48, 0.95, 52.12], [1.5, 4.9, 52.12], [-1.4, 8.65, 50.58], [2.42, 7.07, 50.58], [0.51, 7.86, 49.04], [-3.45, 9.83, 49.04], [-6.21, 3.97, 47.5], [-4.63, 7.79, 47.5], [1.5, 4.9, 45.96], [-0.48, 0.95, 45.96], [2.55, 6.68, 44.42], [-1.53, 9.05, 44.42], [-3.45, 9.83, 42.88], [0.51, 7.86, 42.88], [-4.23, 7.92, 41.34], [-6.61, 3.84, 41.35], [-0.45, 0.96, 39.81], [1.48, 4.93, 39.82], [-1.27, 8.65, 38.24], [2.5, 7.05, 38.28], [0.88, 8.45, 36.87], [-3.71, 9.16, 36.92], [-4.79, 7.94, 34.82], [-0.5, 5.66, 60.19], [-5.06, 3.29, 58.16], [-1.83, 6.54, 58.08], [-3.44, 4.66, 56.73], [0.44, 3.09, 56.78], [-1.47, 3.89, 55.22], [-5.43, 5.92, 55.17], [-2.26, 1.99, 53.66], [-0.68, 5.82, 53.66], [-2.45, 6.88, 52.12], [-4.43, 2.93, 52.12], [0.57, 2.73, 50.58], [-3.51, 5.1, 50.58], [-5.42, 5.88, 49.04], [-1.47, 3.91, 49.04], [-0.28, 5.95, 47.5], [-2.66, 1.87, 47.5], [-4.43, 2.92, 45.96], [-2.45, 6.88, 45.96], [-3.38, 4.7, 44.42], [0.44, 3.12, 44.42], [-1.47, 3.91, 42.88], [-5.42, 5.88, 42.88], [-2.26, 1.99, 41.34], [-0.68, 5.82, 41.35], [-2.42, 6.88, 39.78], [-4.43, 2.98, 39.8], [0.61, 2.74, 38.28], [-3.49, 5.12, 38.19], [-5.14, 6.57, 36.87], [-1.79, 3.27, 36.85], [-2.18, 1.61, 34.81]], "largest_force_eV_per_A": 0.06}, "notes_on_the_results": {"warnings": ["CuInTe₂'s bare levels, and so the dipole, are those of its partly filled plane, and may be far from a real surface's. So may the line-up, where the crystals hardly bond.", "The comparison with measurements had no search of the whole zone, and took every spin–orbit shift from r²SCAN, so it doesn't test how the edges of Bi₂OS₂ are found here."], "why_null": "Values of bare_ionisation_energy_eV, bare_electron_affinity_eV, valence_offset_eV, conduction_offset_eV, work_of_separation_J_per_m2, interface_dipole_eV and alignment that aren't known to be sound are left out."}, "run_times": ["structure search with the learned potential PET-MAD and D3 (164 atoms): 234 s on 16 vCPUs (Intel Xeon).", "r²SCAN+rVV10 potentials and edges of a bulk crystal in our DFT code, 2 runs (8 to 10 atoms): 5 to 7 s each on 16 vCPUs (AMD EPYC).", "HSE06 band edges of a bulk crystal in our DFT code, 2 runs (8 to 10 atoms): 9 to 14 s each on 16 vCPUs (AMD EPYC).", "r²SCAN+rVV10 relaxation of a slab in our DFT code, 3 runs (64 to 164 atoms): 112 to 552 s each on 16 vCPUs (Intel Xeon).", "r²SCAN+rVV10 single point of a slab in our DFT code (164 atoms): 370 s on 60 vCPUs (Intel Xeon).", "r²SCAN+rVV10 single point of a slab in our DFT code, 2 runs (64 to 100 atoms): 140 to 382 s each on 16 vCPUs (Intel Xeon).", "HSE06 band edges of Bi₂OS₂, at listed points and over the zone, in our DFT code (10 atoms): 23 s on 16 vCPUs (Intel Xeon).", "HSE06 band edges of Bi₂OS₂ over the zone, without and with spin–orbit coupling, each started from r²SCAN, in our DFT code (10 atoms): 63 s on 16 vCPUs (Intel Xeon).", "HSE06 band edges of CuInTe₂, at listed points and over the zone, in our DFT code (8 atoms): 18 s on 16 vCPUs (AMD EPYC)."]}